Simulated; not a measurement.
{"title": "Si (adatom) + Ge (top layer) → Si (top layer) + Ge (adatom), on Ge(001)-2×1", "sort": "incorporation of an adatom", "process": "epitaxy on Ge from the vapour, or its doping, pretreatment or contamination", "equation": "Si (adatom) + Ge (top layer) → Si (top layer) + Ge (adatom)", "surface": "Ge(001)-2×1: rows of dimers, eight to a cell. It is clean.", "series": [{"series": "incorporation of an adatom, as the dopant changes (crystal: Ge; face: (001)-2×1; cover: none)", "what_changes": "the dopant", "here": "Si"}], "method": {"slab": "The slab has 7 atomic layers, and was built at the bulk's r²SCAN+rVV10 lattice constants. Its lowest two layers are held, as is the underside's ending of H. The top's reconstruction and cover were chosen, and weren't tested against others. For this record DFT relaxed all but the 64 held atoms of the slab's 145 (Ge₁₁₂SiH₃₂), in a periodic cell of 16.00 by 16.00 Å at 90° (2.56 nm²) that is 25 Å high.", "dft": "Plane-wave PAW DFT in our DFT code, with a cutoff of 510 eV (around which the plane waves fade out), the single k-point (0.25, 0.25), Gaussian smearing of 0.02 eV and a dipole correction. Structures were converged on r²SCAN+rVV10's own forces, to 0.03 eV/Å unless a doubt says otherwise, by our optimiser, in which a learned potential only chooses the next point. Each energy is then a single point with a search for lower electronic states, magnetic ones included. The values in HSE06-D3(BJ), rev-vdW-DF2 and RPBE are such single points on r²SCAN+rVV10's structures, and not those methods' own minima or saddles. RPBE has no dispersion term, so can put a state that dispersion binds, as it does a large adsorbed molecule, far too high.", "search": "Where a state's sites or forms were searched, that was done with the potential PET-MAD (PET-MAD-S 1.6, learned from r²SCAN without spin), with D3(BJ) added. DFT relaxed the lowest few, and its lowest is given, passing over any that were seen to have split or swapped atoms. A lower form may exist."}, "known_errors": ["This sort of energy hasn't been checked against measurements.", "On our structures, mostly of non-metals, VASP's single points repeated 133 of r²SCAN+rVV10's barriers to 0.008 eV on average (1% of their mean size), and 159 reaction energies to 0.012 eV (1%). A finer k-mesh moved such values by under 0.01 eV on average (under 1%), and by 0.17 eV at most.", "Energies are electronic ones, extrapolated to no smearing, with no zero-point, thermal or entropy terms and no spin–orbit coupling. They hold for this slab and coverage, and the slab's size wasn't varied for this case."], "values": [{"quantity": "incorporation energy", "definition": "The change in energy as an adatom of Si and one Ge atom of the top layer swap roles, which is negative where that is favoured. Each adatom is in the lowest place that was found near the site, other than those in which it enters the lattice, which can be lower. No path between the two was calculated.", "eV": {"r²SCAN+rVV10": -0.28, "HSE06-D3(BJ)": -0.27, "rev-vdW-DF2": -0.28, "RPBE": -0.3}, "agreement": "The slab's 3 methods with dispersion agree on the sign, and span 0.01 eV, or 4% of r²SCAN+rVV10's value. RPBE, without dispersion, has the same sign as r²SCAN+rVV10."}], "states": {"about": "All of these are r²SCAN+rVV10's, unless a key names another method. An atom's number is its place in the cell, and a bonded neighbour is any atom within about 1.3 times the sum of the covalent radii, which at a saddle can be a mere contact. Bader's charges are left out where their basins were doubtful, and on a slab with covalent bonds between like atoms, where their signs can mislead. Löwdin's are on another scale, and are too positive by the electrons that their orbitals miss, as their mean shows. A slab's gap and edges are those of the whole thin slab at its k-points, surface states and underside included, so they aren't the material's own. Those points omit Γ, so they can overstate even the slab's gap, and serve only to compare states. The dipole is the whole cell's, and is positive where its positive end is on top.", "each": [{"state": "Si as an adatom", "formula": "Ge₁₁₂SiH₃₂", "forms_relaxed_by_dft": 5, "bonded_neighbours_Å": {"Si145": "Ge6 2.41, Ge22 2.48, Ge10 2.49", "Ge11": "Ge27 2.44, Ge23 2.44, Ge12 2.53"}, "loewdin_charges_e": {"Si145": 0.07, "Ge11": 0.21, "mean of all atoms": 0.03}, "gap_eV": {"r²SCAN+rVV10": 0.62, "HSE06-D3(BJ)": 0.97}, "band_edges_from_the_vacuum_eV": {"r²SCAN+rVV10": {"highest_filled": -5.05, "lowest_empty": -4.42}, "HSE06-D3(BJ)": {"highest_filled": -5.14, "lowest_empty": -4.17}}, "dipole_e_Å": -0.13, "positions_Å": "Ge6 3.08 4.15 15.39; Ge10 3.27 7.85 15.50; Ge11 8.97 7.99 14.91; Ge12 11.37 7.98 15.74; Ge22 3.94 6.04 13.82; Ge23 8.06 5.87 14.13; Ge27 8.10 10.13 14.13; Si145 4.58 5.86 16.21"}, {"state": "Si in the top layer, and the Ge atom that it displaced as an adatom nearby", "formula": "Ge₁₁₂SiH₃₂", "forms_relaxed_by_dft": 8, "bonded_neighbours_Å": {"Ge145": "Si11 2.49, Ge7 2.51, Ge23 2.59", "Si11": "Ge12 2.43, Ge27 2.45, Ge23 2.46, Ge145 2.49"}, "loewdin_charges_e": {"Ge145": 0.02, "Si11": 0.07, "mean of all atoms": 0.03}, "gap_eV": {"r²SCAN+rVV10": 0.58, "HSE06-D3(BJ)": 0.91}, "band_edges_from_the_vacuum_eV": {"r²SCAN+rVV10": {"highest_filled": -4.98, "lowest_empty": -4.41}, "HSE06-D3(BJ)": {"highest_filled": -5.06, "lowest_empty": -4.15}}, "dipole_e_Å": -0.11, "positions_Å": "Ge7 8.92 4.17 15.39; Si11 8.75 7.84 15.33; Ge12 11.12 7.97 14.86; Ge23 8.08 6.02 13.81; Ge27 8.04 9.89 14.19; Ge145 7.44 5.97 16.32"}]}, "run_times": ["relaxations with the learned potential PET-MAD and D3(BJ), 2 runs (145 atoms): 191 to 258 s each on 8 vCPUs (AMD EPYC, Intel Xeon).", "r²SCAN+rVV10 relaxation in our DFT code, with the learned potential PET-MAD choosing the steps, 13 runs (145 atoms): 98 to 861 s each on 16 vCPUs (AMD EPYC, Intel Xeon).", "r²SCAN+rVV10 single point in our DFT code, with a search for lower electronic states, 13 runs (145 atoms): 197 to 1,190 s each on 16 vCPUs (AMD EPYC, AMD EPYC 9755, Intel Xeon).", "rev-vdW-DF2 single point in our DFT code, with a search for lower electronic states, 2 runs (145 atoms): 208 to 820 s each on 16 vCPUs (Intel Xeon).", "RPBE single point in our DFT code, with a search for lower electronic states, 2 runs (145 atoms): 169 to 203 s each on 16 vCPUs (AMD EPYC, Intel Xeon).", "a run of our DFT code that needed more memory, 2 runs (145 atoms): 576 to 1,979 s each on 16 vCPUs (Intel Xeon).", "HSE06-D3(BJ) single point in our DFT code, with a search for lower electronic states, 2 runs (145 atoms): 1,051 to 1,801 s each on 32 vCPUs (AMD EPYC 9755, Intel Xeon)."]}